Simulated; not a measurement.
{"series": "Interstitial B at the 1/2⟨111⟩ edge dislocation in bcc elements", "what_changes": "the host", "about": "These values are gathered from the members' own records, and the series may have further members that aren't given here. A pair of members is compared in the methods that have both. The methods disagree on it if two put it in opposite orders, each by more than any stated margin, and it's otherwise too close to tell if one is within that margin. Signs are counted likewise. A percentage is null where the mean size is within the margin. Agreement between methods doesn't show that they're right.", "quantities": [{"quantity": "the binding energy at the best place found, in eV (positive for attraction)", "methods_and_checks": ["Plane-wave PAW DFT, on periodic arrays of dislocations 1 to 4 nm apart. PBEsol relaxed the structures, or RPBE those of Fe, Co and Ni, and the other methods are single points. This kind of calculation narrowly missed its check against measurements. r²SCAN gave 9 of 13 bindings within a factor of 1.5 (median error 18%), while H in Al, N in Fe, O in Ta and Ag in Al were 36 to 70% too weak. Differences between like cases had 13 of 16 signs right, but a median error of 53%, where 50% was allowed. That covers only the hosts Al, Fe, Ni, Cu, Ag, Ta and W."], "members": [{"member": "Fe", "note": "Its record lists doubts.", "RPBE": 1.66, "r²SCAN": 1.59}, {"member": "Nb", "PBEsol": 0.99, "r²SCAN": 0.86, "RPBE": 0.82}, {"member": "Mo", "PBEsol": 2.37, "r²SCAN": 2.44, "RPBE": 2.17}, {"member": "Ta", "PBEsol": 1.02, "r²SCAN": 0.91, "RPBE": 0.82}, {"member": "W", "PBEsol": 2.81, "r²SCAN": 2.97, "RPBE": 2.64}], "agreement": {"margin": 0.03, "r²SCAN against RPBE": {"on_each_member's_sign": {"agree": 5, "disagree": 0}, "on_each_pair's_order": {"agree": 9, "disagree": 0, "too_close_to_tell": 1}, "mean_difference": 0.132, "mean_absolute_difference_as_percent_of_the_mean_size": 9.9, "mean_absolute_difference_in_changes_between_members_as_percent_of_their_mean_size": 20.6}, "PBEsol against RPBE": {"on_each_member's_sign": {"agree": 4, "disagree": 0}, "on_each_pair's_order": {"agree": 5, "disagree": 0, "too_close_to_tell": 1}, "mean_difference": 0.185, "mean_absolute_difference_as_percent_of_the_mean_size": 11.5, "mean_absolute_difference_in_changes_between_members_as_percent_of_their_mean_size": 1.8}}}]}